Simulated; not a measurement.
{"subject": "Diffusion of Si in place of Ni, with one Ni vacancy, along the Σ7 (321)[-111] symmetric tilt boundary of NiAl (CsCl type)", "series": ["Vacancies, alone or with a guest, diffusing along the Σ7 (321)[-111] symmetric tilt boundary of NiAl (CsCl type), in which the moving element changes", "Diffusion of Si in place of Ni, with one Ni vacancy, along grain boundaries of NiAl (CsCl type), in which the boundary changes"], "method": "Plane-wave PAW r²SCAN, at a cutoff of 480 eV, with no spin–orbit coupling, zero-point energy, tunnelling or entropy. The periodic cell has 204 sites and one defect, 9.1 Å from its images. Its size is fixed, as are the atoms at its second boundary, 13.2 Å away. The perfect crystal's cell has 128 sites, and meshes that are about as dense. A learned potential proposed the defect's forms and the hops between them, some of several atoms at once, within about 4.5 Å of the boundary. An optimiser of ours then relaxed on r²SCAN's forces the forms that might be lowest, and the forms and saddles of the lowest routes, aiming at 0.03 eV/Å, on 4 k-points and with a Gaussian smearing of 0.25 eV. Those runs had no spin. It passed by those of the host's hops that the potential, corrected by the case's DFT results, put about 0.3 eV or more under their route's top. For some lesser hop it found only a path that stays under the route's top, and no saddle. Hops in which atoms pass from site to site in a ring round the cell, or that take an antisite about half its width from the rest of the defect, were left out. Each relaxed hop was traced from end to end, in steps that move no atom by more than about 1 Å, so a short one may have no points but its ends and its top. No frequencies were calculated. Each energy is a single point on 24 k-points, with a search for lower electronic states, extrapolated from a smearing of 0.15 eV. There the program solves a few k-points and interpolates to the rest, and the search's trials take a coarser mesh. The other methods are such single points on r²SCAN's deciding structures, on 24 k-points, scaled to their own volume of NiAl: PBEsol (360 eV, lengths × 0.9993) and RPBE (360 eV, lengths × 1.0186). Lengths, charges and moments are r²SCAN's. A route is a chain of hops that carries Si on without end, at least partly along the named direction, and its migration barrier is its highest point over that defect's lowest form. A guest and its vacancy or extra atom travel together, within about half the cell's width, so routes on which they part are left out. Of the host's atoms only Ni was sent from site to site, so forms and routes with antisites weren't sought, though any that turned up count. They could raise or lower the barrier. Each migration barrier counts from the lowest state in its own cell, so where the boundary binds the mover it can have a higher one than the crystal and still carry more.", "known_errors": "In random cases without a gap, a second search, twice as hard and on another potential, changed the easiest direction's value by 0.03 eV on average (2% of the mean value), and by over 0.1 eV in 4 of 32, and the other direction's by 0.02 eV on average (1% of the mean value), and by over 0.1 eV in 3 of 32. In tests, mostly of metals' grain boundaries, a new search in a cell of about twice the area changed the easiest direction's value by 0.15 eV on average (8% of the mean value), and by over 0.1 eV in 7 of 12, and the other direction's by 0.13 eV on average (6% of the mean value), and by over 0.1 eV in 3 of 11. One ordered boundary or interface at 0 K isn't a real one, which is more disordered and has many routes. ", "lab_check": "Too few measurements could be compared to pass or fail our migration barriers in conducting compounds. The mean error of r²SCAN was 1.56 eV for 3 loosely measured activation energies of guests in films of TiN (205% of their size, with all of ours too high). Such measurements disagree widely, and a film may have open gaps between its grains.", "clean_boundary": {"method": "r²SCAN", "crystal": "CsCl type", "sigma": 7, "disorientation_deg": 38.21, "energy_J_m2": 1.101, "excess_volume_A": 0.23, "work_of_separation_J_m2": 3.0, "roomiest_hole_radius_A": 1.91, "roomiest_hole_radius_in_the_bulk_A": 1.6, "repeat_in_coincidence_cells": 1, "found_by": "A search of 787 trials on interatomic potentials, ranked by the learned PET-MAD, varied the grains' slide, the boundary's number of atoms and its repeat, at the crystal's composition. r²SCAN relaxed the lowest candidates, and this is the lowest of those that ended soundly, or the simplest that ties with it."}, "doubts": ["Some of these results are doubtful; see the notes after them."], "in_the_perfect_crystal": [{"defect": "Si in place of Ni, with one Ni vacancy", "searched": {"PET-MAD": {"starts": 20, "forms": 7, "paths": 30}, "r²SCAN": {"forms": 6, "paths": 3, "further_tops_looked_at": 1}}, "forms": [{"form": "A", "Si": {"neighbours_A": {"Ni": [2.33, 2.38, 2.38, 2.41, 2.41, 2.44], "Al": [2.57, 2.73, 2.73, 2.86, 2.92]}, "next_atom_beyond_those_A": 3.11, "Voronoi_volume_A3": 12.3, "from_the_nearest_Ni_site_A": 2.32}, "antisites": ["Al on Ni, 4.0 Å from the empty site", "Si on Al, 2.5 Å from the empty site"], "element_of_the_empty_site": "Ni", "emptiest_Ni_site_before_it_was_emptied": {"neighbours_A": {"Al": [2.48, 2.48, 2.48, 2.48, 2.48, 2.48, 2.48, 2.48], "Ni": [2.86, 2.86, 2.86, 2.86, 2.86, 2.86]}, "next_atom_beyond_those_A": 4.05, "Voronoi_volume_A3": 11.7}, "nearest_atom_to_that_site_now_A": 0.08, "Si_to_that_A": 2.65, "host_atoms_well_off_their_sites": 1, "over_the_lowest_form_eV": {"r²SCAN": 0.0}}, {"form": "B", "Si": {"neighbours_A": {"Al": [2.56, 2.56, 2.57, 2.57, 2.58, 2.58, 2.6, 2.6], "Ni": [2.77, 2.77, 2.78, 2.8, 2.9, 2.9]}, "next_atom_beyond_those_A": 4.0, "Voronoi_volume_A3": 12.6, "from_the_nearest_Ni_site_A": 0.06, "Bader_charge_e": -1.73}, "emptiest_Ni_site_before_it_was_emptied": {"neighbours_A": {"Al": [2.48, 2.48, 2.48, 2.48, 2.48, 2.48, 2.48, 2.48], "Ni": [2.86, 2.86, 2.86, 2.86, 2.86, 2.86]}, "next_atom_beyond_those_A": 4.05, "Voronoi_volume_A3": 11.7}, "nearest_atom_to_that_site_now_A": 2.36, "Si_to_that_A": 3.99, "over_the_lowest_form_eV": {"r²SCAN": 0.19}}, {"form": "C", "Si": {"neighbours_A": {"Ni": [2.32, 2.38, 2.38, 2.38, 2.38, 2.39], "Al": [2.61, 2.75, 2.82, 2.82]}, "next_atom_beyond_those_A": 2.98, "Voronoi_volume_A3": 12.3, "from_the_nearest_Ni_site_A": 2.34, "Bader_charge_e": -0.17}, "antisites": ["Al on Ni, 2.9 Å from the empty site", "Si on Al, 2.5 Å from the empty site"], "element_of_the_empty_site": "Ni", "emptiest_Ni_site_before_it_was_emptied": {"neighbours_A": {"Al": [2.48, 2.48, 2.48, 2.48, 2.48, 2.48, 2.48, 2.48], "Ni": [2.86, 2.86, 2.86, 2.86, 2.86, 2.86]}, "next_atom_beyond_those_A": 4.05, "Voronoi_volume_A3": 11.7}, "nearest_atom_to_that_site_now_A": 0.06, "Si_to_that_A": 2.63, "host_atoms_well_off_their_sites": 1, "over_the_lowest_form_eV": {"r²SCAN": 0.25}}], "main_hops": [{"hop": 1, "between_forms": ["B", "A"], "atoms_that_move_A": [["Si", 2.31], ["Al", 2.29]], "Si_at_the_top": {"neighbours_A": {"Ni": [2.33, 2.43, 2.43, 2.95, 2.98], "Al": [2.46, 2.46, 2.46, 2.57, 2.8, 2.91, 2.91]}, "next_atom_beyond_those_A": 3.35, "Voronoi_volume_A3": 12.9}, "top_over_its_two_ends_eV": {"r²SCAN": [0.95, 1.14]}, "top_over_the_lowest_form_eV": {"r²SCAN": 1.14}}, {"hop": 2, "between_forms": ["A", "C"], "atoms_that_move_A": [["Ni", 2.85]], "Ni_at_the_top": {"neighbours_A": {"Si": [2.08], "Al": [2.26, 2.3, 2.5], "Ni": [2.71]}, "next_atom_beyond_those_A": 2.74, "Voronoi_volume_A3": 14.8}, "top_over_its_two_ends_eV": {"r²SCAN": [2.18, 1.92]}, "top_over_the_lowest_form_eV": {"r²SCAN": 2.18}}], "lowest_route_in_any_direction": {"hops_in_a_repeat": 14, "repeat_A": 5.73, "highest_hop": 2, "migration_barrier_eV": {"r²SCAN": 2.18, "PBEsol": 2.05, "RPBE": 1.81}}}], "at_the_boundary": [{"defect": "Si in place of Ni, with one Ni vacancy", "searched": {"PET-MAD": {"starts": 292, "forms": 371, "paths": 852}, "r²SCAN": {"forms": 74, "paths": 49, "further_tops_looked_at": 18}}, "forms": [{"form": "A", "Si": {"height_A": 0.83, "neighbours_A": {"Ni": [2.33, 2.39, 2.43, 2.75], "Al": [2.45, 2.46, 2.54, 2.57, 2.88]}, "next_atom_beyond_those_A": 3.1, "Voronoi_volume_A3": 13.5, "from_the_nearest_Ni_site_A": 0.58, "Bader_charge_e": -1.19}, "emptiest_Ni_site_before_it_was_emptied": {"height_A": 1.37, "neighbours_A": {"Al": [2.38, 2.39, 2.44, 2.59, 2.61, 2.61, 2.86], "Ni": [2.66, 2.71, 2.83]}, "next_atom_beyond_those_A": 3.1, "Voronoi_volume_A3": 13.3}, "nearest_atom_to_that_site_now_A": 2.25, "Si_to_that_A": 4.88, "over_the_lowest_form_eV": {"r²SCAN": 0.0}}, {"form": "B", "Si": {"height_A": 0.81, "neighbours_A": {"Ni": [2.33, 2.37, 2.42, 2.74], "Al": [2.47, 2.49, 2.55, 2.61]}, "next_atom_beyond_those_A": 2.95, "Voronoi_volume_A3": 13.7, "from_the_nearest_Ni_site_A": 0.6, "Bader_charge_e": -1.07}, "emptiest_Ni_site_before_it_was_emptied": {"height_A": 2.78, "neighbours_A": {"Al": [2.38, 2.45, 2.46, 2.47, 2.48, 2.5, 2.54, 2.54], "Ni": [2.77, 2.77, 2.88, 2.89, 2.91, 3.01]}, "next_atom_beyond_those_A": 3.94, "Voronoi_volume_A3": 11.7}, "nearest_atom_to_that_site_now_A": 2.18, "Si_to_that_A": 4.06, "over_the_lowest_form_eV": {"r²SCAN": 0.02}}, {"form": "C", "Si": {"height_A": 0.81, "neighbours_A": {"Ni": [2.32, 2.37, 2.41, 2.73], "Al": [2.45, 2.45, 2.55, 2.58, 2.91]}, "next_atom_beyond_those_A": 3.12, "Voronoi_volume_A3": 13.5, "from_the_nearest_Ni_site_A": 0.6, "Bader_charge_e": -1.11}, "emptiest_Ni_site_before_it_was_emptied": {"height_A": 3.64, "neighbours_A": {"Al": [2.37, 2.41, 2.42, 2.46, 2.48, 2.54, 2.6, 2.63], "Ni": [2.65, 2.74, 2.78, 2.82, 2.99]}, "next_atom_beyond_those_A": 3.47, "Voronoi_volume_A3": 11.7}, "nearest_atom_to_that_site_now_A": 2.24, "Si_to_that_A": 4.33, "over_the_lowest_form_eV": {"r²SCAN": 0.03}}, {"form": "D", "Si": {"height_A": 1.53, "neighbours_A": {"Ni": [2.26, 2.28, 2.35, 2.37, 2.47], "Al": [2.6, 2.63, 2.7, 2.74]}, "next_atom_beyond_those_A": 3.02, "Voronoi_volume_A3": 13.6, "from_the_nearest_Ni_site_A": 2.24}, "antisites": ["Al on Ni, 4.6 Å from the empty site", "Si on Al, 2.4 Å from the empty site"], "element_of_the_empty_site": "Ni", "emptiest_Ni_site_before_it_was_emptied": {"height_A": 0.45, "neighbours_A": {"Al": [2.4, 2.43, 2.45, 2.47, 2.53, 2.54, 2.56], "Ni": [2.56, 2.71, 2.82, 2.87, 2.9, 2.94]}, "next_atom_beyond_those_A": 3.53, "Voronoi_volume_A3": 12.1}, "nearest_atom_to_that_site_now_A": 0.16, "Si_to_that_A": 2.53, "host_atoms_well_off_their_sites": 1, "over_the_lowest_form_eV": {"r²SCAN": 0.26}}, {"form": "E", "Si": {"height_A": 1.76, "neighbours_A": {"Ni": [2.27, 2.36, 2.44], "Al": [2.53, 2.54, 2.58, 2.68, 2.71, 2.77, 2.83]}, "next_atom_beyond_those_A": 2.95, "Voronoi_volume_A3": 12.5, "from_the_nearest_Ni_site_A": 0.42}, "emptiest_Ni_site_before_it_was_emptied": {"height_A": 3.53, "neighbours_A": {"Al": [2.39, 2.46, 2.47, 2.48, 2.49, 2.49, 2.53, 2.59], "Ni": [2.77, 2.84, 2.87, 2.89, 2.91, 2.93]}, "next_atom_beyond_those_A": 3.96, "Voronoi_volume_A3": 11.8}, "nearest_atom_to_that_site_now_A": 2.09, "Si_to_that_A": 3.89, "over_the_lowest_form_eV": {"r²SCAN": 0.58}}, {"form": "F", "Si": {"height_A": 1.15, "neighbours_A": {"Ni": [2.43, 2.47], "Al": [2.52, 2.54, 2.58, 2.62, 2.73, 2.89, 2.89]}, "next_atom_beyond_those_A": 3.19, "Voronoi_volume_A3": 15.4, "from_the_nearest_Ni_site_A": 0.51}, "emptiest_Ni_site_before_it_was_emptied": {"height_A": 2.07, "neighbours_A": {"Al": [2.41, 2.44, 2.47, 2.48, 2.49, 2.53, 2.57], "Ni": [2.56, 2.73, 2.75, 2.81, 2.84, 3.01]}, "next_atom_beyond_those_A": 3.45, "Voronoi_volume_A3": 11.9}, "nearest_atom_to_that_site_now_A": 2.31, "Si_to_that_A": 2.41, "host_atoms_well_off_their_sites": 1, "over_the_lowest_form_eV": {"r²SCAN": 0.95}}, {"form": "G", "Si": {"height_A": 0.67, "neighbours_A": {"Ni": [2.19, 2.38, 2.51, 2.68], "Al": [2.45, 2.67, 2.71]}, "next_atom_beyond_those_A": 2.88, "Voronoi_volume_A3": 14.8, "from_the_nearest_Ni_site_A": 0.8}, "antisites": ["Al on Ni, 2.9 Å from the empty site", "Ni on Al, 2.3 Å from the empty site"], "atoms_between_sites": ["Si"], "element_of_the_empty_site": "Ni", "emptiest_Ni_site_before_it_was_emptied": {"height_A": 0.45, "neighbours_A": {"Al": [2.4, 2.43, 2.45, 2.47, 2.53, 2.54, 2.56], "Ni": [2.56, 2.71, 2.82, 2.87, 2.9, 2.94]}, "next_atom_beyond_those_A": 3.53, "Voronoi_volume_A3": 12.1}, "nearest_atom_to_that_site_now_A": 0.1, "Si_to_that_A": 4.18, "host_atoms_well_off_their_sites": 2, "over_the_lowest_form_eV": {"r²SCAN": 1.21}}], "main_hops": [{"hop": 1, "between_forms": ["F", "E"], "atoms_that_move_A": [["Ni", 3.02], ["Si", 2.04]], "Si_at_the_top": {"height_A": 1.25, "neighbours_A": {"Ni": [2.2, 2.22, 2.33], "Al": [2.45, 2.51, 2.63, 2.68]}, "next_atom_beyond_those_A": 3.14, "Voronoi_volume_A3": 14.3}, "top_over_its_two_ends_eV": {"r²SCAN": [1.04, 1.42]}, "top_over_the_lowest_form_eV": {"r²SCAN": 2.0}}, {"hop": 2, "between_forms": ["one that isn't listed", "one that isn't listed"], "atoms_that_move_A": [["Ni", 2.86]], "Ni_at_the_top": {"height_A": 1.33, "neighbours_A": {"Al": [2.28, 2.38, 2.38], "Si": [2.3], "Ni": [2.38]}, "next_atom_beyond_those_A": 2.89, "Voronoi_volume_A3": 15.4}, "top_over_the_lowest_form_eV": {"r²SCAN": 2.0}}, {"hop": 3, "between_forms": ["one that isn't listed", "one that isn't listed"], "atoms_that_move_A": [["Ni", 2.2]], "Ni_at_the_top": {"height_A": 1.24, "neighbours_A": {"Si": [2.2], "Al": [2.36, 2.59, 2.65], "Ni": [2.56, 2.64]}, "next_atom_beyond_those_A": 2.89, "Voronoi_volume_A3": 14.9}, "top_over_the_lowest_form_eV": {"r²SCAN": 2.0}}, {"hop": 4, "between_forms": ["one that isn't listed", "one that isn't listed"], "atoms_that_move_A": [["Si", 2.52], ["Al", 2.03], ["Ni", 1.98], ["Ni", 1.08]], "Si_at_the_top": {"height_A": 0.54, "neighbours_A": {"Ni": [2.18, 2.46], "Al": [2.42, 2.5, 2.57, 2.71, 2.78, 2.8, 2.84, 2.94]}, "next_atom_beyond_those_A": 3.24, "Voronoi_volume_A3": 13.6}, "top_over_the_lowest_form_eV": {"r²SCAN": 2.0}}, {"hop": 5, "between_forms": ["one that isn't listed", "one that isn't listed"], "atoms_that_move_A": [["Ni", 2.65], ["Al", 1.7]], "Ni_at_the_top": {"height_A": 0.15, "neighbours_A": {"Si": [2.2], "Al": [2.33, 2.47, 2.55, 2.66], "Ni": [2.82]}, "next_atom_beyond_those_A": 3.06, "Voronoi_volume_A3": 15.5}, "top_over_the_lowest_form_eV": {"r²SCAN": 2.06}}, {"hop": 6, "between_forms": ["G", "D"], "atoms_that_move_A": [["Ni", 2.27], ["Si", 2.09]], "Si_at_the_top": {"height_A": 1.33, "neighbours_A": {"Ni": [2.22, 2.35, 2.4], "Al": [2.52, 2.64, 2.68, 2.75, 2.78, 2.8]}, "next_atom_beyond_those_A": 3.25, "Voronoi_volume_A3": 13.6}, "top_over_its_two_ends_eV": {"r²SCAN": [0.88, 1.83]}, "top_over_the_lowest_form_eV": {"r²SCAN": 2.09}}], "lowest_route_along_[-111]": {"hops_in_a_repeat": 16, "repeat_A": {"[-111]": 4.96, "[1-45]": 0.0}, "highest_hop": 2, "migration_barrier_eV": {"r²SCAN": 2.0, "PBEsol": 1.97, "RPBE": 1.78}}, "lowest_route_along_[1-45]": {"hops_in_a_repeat": 20, "repeat_A": {"[-111]": 1.65, "[1-45]": 6.19}, "highest_hop": 6, "migration_barrier_eV": {"r²SCAN": 2.09, "PBEsol": 2.04, "RPBE": 1.8}}}], "result": {"in the perfect crystal": {"migration_barrier_eV": {"r²SCAN": 2.18, "PBEsol": 2.05, "RPBE": 1.81}}, "along [-111]": {"migration_barrier_eV": {"r²SCAN": 2.0, "PBEsol": 1.97, "RPBE": 1.78}}, "along [1-45]": {"migration_barrier_eV": {"r²SCAN": 2.09, "PBEsol": 2.04, "RPBE": 1.8}}, "segregation_energy_eV_negative_if_bound": {"r²SCAN": -1.19, "PBEsol": -1.2, "RPBE": -1.15}, "easiest_top_over_the_lowest_state_in_the_perfect_crystal_eV": {"r²SCAN": 0.81, "PBEsol": 0.77, "RPBE": 0.63}, "easiest_direction_less_the_perfect_crystal_eV": {"r²SCAN": -0.18, "PBEsol": -0.08, "RPBE": -0.03}, "agreement": "In r²SCAN and PBEsol the migration barrier is lower along the boundary. In RPBE the difference is within 0.05 eV of zero. They span 0.15 eV, or 83% of the largest.", "with_the_segregation_energy_counted": {"about": "That difference plus the segregation energy is the change in the activation energy of the flux that this defect carries, while it's dilute and in equilibrium with the perfect crystal. A strongly bound one soon fills its sites, and then gains less. Another defect may carry more.", "easiest_direction_less_the_perfect_crystal_eV": {"r²SCAN": -1.37, "PBEsol": -1.28, "RPBE": -1.18}, "agreement": "The methods agree on the sign. In r²SCAN, PBEsol and RPBE that flux has a lower activation energy along the boundary. They span 0.19 eV, or 14% of the largest."}, "log10_rates": {"about": "The common logarithm of (kT/h) exp(−E/kT), per second, with that migration barrier as E. The prefactor is assumed, and entropies and correlation are left out, so it may be off by a few powers of ten. It's for a defect that is already there.", "at_100_C": {"easiest direction": {"r²SCAN": -14.1, "PBEsol": -13.7, "RPBE": -11.2, "spread": 2.9}, "perfect crystal": {"r²SCAN": -16.6, "PBEsol": -14.8, "RPBE": -11.6, "spread": 5.0}}, "at_400_C": {"easiest direction": {"r²SCAN": -1.8, "PBEsol": -1.6, "RPBE": -0.2, "spread": 1.6}, "perfect crystal": {"r²SCAN": -3.2, "PBEsol": -2.2, "RPBE": -0.4, "spread": 2.8}}}}, "structures": {"of": "Si in place of Ni, with one Ni vacancy, at the boundary, relaxed in r²SCAN", "cell_A": [[8.267, -6.1864, 0.0], [6.6136, 6.1864, 0.0], [0.0, 0.0, 26.4882]], "boundary_at_z_A": 13.24, "symbols": "Al Al Al Al Al Al Al Al Al Al Al Al Al Al Al Ni Ni Ni Ni Ni Ni Ni Ni Ni Ni Ni Ni Ni Ni Ni Al Al Al Al Al Al Al Al Al Al Al Al Al Al Al Al Al Al Al Al Al Al Al Al Al Al Al Al Al Al Al Al Al Al Al Al Al Al Al Al Al Al Al Al Al Al Al Al Al Al Al Al Al Al Al Al Al Al Al Al Al Al Al Al Al Al Al Al Al Al Al Al Al Al Al Al Al Al Al Al Al Al Al Al Al Al Al Ni Ni Ni Ni Ni Ni Ni Ni Ni Ni Ni Ni Ni Ni Ni Ni Ni Ni Ni Ni Ni Ni Ni Ni Ni Ni Ni Ni Ni Ni Ni Ni Ni Ni Ni Ni Ni Ni Ni Ni Ni Ni Ni Ni Ni Ni Ni Ni Ni Ni Ni Ni Ni Ni Ni Ni Ni Ni Ni Ni Ni Ni Ni Ni Ni Ni Ni Ni Ni Ni Ni Ni Ni Ni Ni Ni Ni Ni Ni Ni Ni Ni Ni Ni Ni Si", "lowest_form_A": [[4.07, 5.17, 0.62], [4.09, 1.24, 1.09], [2.44, 1.02, 24.66], [2.53, 4.99, 24.97], [0.86, 2.94, 26.01], [9.03, 5.17, 0.62], [9.05, 1.24, 1.09], [7.4, 1.02, 24.66], [7.49, 4.99, 24.97], [5.82, 2.94, 26.01], [13.99, 5.17, 0.62], [14.01, 1.24, 1.09], [12.36, 1.02, 24.66], [12.45, 4.99, 24.97], [10.78, 2.94, 26.01], [1.58, 5.12, 0.62], [1.61, 1.28, 1.19], [5.0, 4.94, 24.97], [4.84, 0.95, 25.12], [3.29, 2.98, 26.04], [6.54, 5.12, 0.62], [6.57, 1.28, 1.19], [9.96, 4.94, 24.97], [9.8, 0.95, 25.12], [8.25, 2.98, 26.04], [11.5, 5.12, 0.62], [11.53, 1.28, 1.19], [14.92, 4.94, 24.97], [14.76, 0.95, 25.12], [13.21, 2.98, 26.04], [5.65, 3.44, 2.14], [2.42, 5.68, 2.79], [2.36, 1.67, 3.54], [4.03, 3.9, 4.31], [5.7, 6.1, 5.08], [0.72, 2.11, 5.83], [2.39, 4.33, 6.59], [2.37, 0.35, 7.35], [4.03, 2.54, 8.12], [5.73, 4.78, 8.9], [0.7, 0.73, 9.6], [2.38, 3.11, 10.4], [4.11, 5.16, 11.14], [4.06, 1.26, 11.77], [5.73, 3.36, 12.74], [2.54, 1.07, 13.87], [2.62, 4.91, 14.7], [0.99, 2.77, 15.43], [4.22, 0.5, 16.04], [4.28, 4.52, 16.87], [2.61, 2.29, 17.6], [0.94, 0.09, 18.35], [5.9, 4.08, 19.12], [4.22, 1.85, 19.89], [4.26, 5.84, 20.62], [2.57, 3.63, 21.42], [0.87, 1.39, 22.23], [5.92, 5.46, 22.88], [4.18, 3.06, 23.73], [10.6, 3.44, 2.13], [7.38, 5.68, 2.8], [7.32, 1.67, 3.55], [8.99, 3.89, 4.32], [10.66, 6.1, 5.09], [5.68, 2.11, 5.85], [7.36, 4.33, 6.62], [7.31, 0.34, 7.33], [9.0, 2.56, 8.14], [10.69, 4.79, 8.98], [5.64, 0.72, 9.65], [7.36, 3.14, 10.46], [9.03, 5.2, 11.47], [8.98, 1.26, 11.69], [10.7, 3.24, 12.76], [7.51, 1.04, 13.88], [7.49, 4.97, 14.35], [5.96, 2.75, 15.37], [9.18, 0.52, 16.1], [9.23, 4.53, 16.8], [7.56, 2.3, 17.57], [5.89, 0.09, 18.35], [10.86, 4.09, 19.12], [9.18, 1.86, 19.9], [9.22, 5.84, 20.6], [7.53, 3.63, 21.4], [5.84, 1.4, 22.22], [10.88, 5.46, 22.88], [9.14, 3.06, 23.74], [15.56, 3.44, 2.13], [12.34, 5.68, 2.79], [12.28, 1.67, 3.54], [13.95, 3.9, 4.3], [15.62, 6.1, 5.07], [10.65, 2.12, 5.85], [12.32, 4.33, 6.63], [12.29, 0.36, 7.33], [13.95, 2.56, 8.11], [15.64, 4.77, 8.92], [10.61, 0.76, 9.58], [12.32, 3.1, 10.49], [14.1, 5.16, 11.36], [14.04, 1.07, 11.77], [15.6, 3.2, 12.76], [12.49, 1.02, 13.91], [12.47, 4.94, 14.32], [10.92, 2.77, 15.39], [14.14, 0.53, 16.09], [14.18, 4.53, 16.84], [12.53, 2.33, 17.6], [10.85, 0.1, 18.39], [15.81, 4.08, 19.17], [14.14, 1.86, 19.91], [14.18, 5.84, 20.62], [12.49, 3.64, 21.42], [10.79, 1.4, 22.23], [15.84, 5.47, 22.89], [14.1, 3.06, 23.74], [3.12, 3.4, 2.06], [4.91, 5.72, 2.77], [4.83, 1.67, 3.52], [1.56, 3.89, 4.34], [3.22, 6.11, 5.05], [3.21, 2.11, 5.83], [4.88, 4.31, 6.6], [4.83, 0.34, 7.4], [1.54, 2.58, 8.13], [3.26, 4.75, 8.83], [3.13, 0.79, 9.62], [4.89, 3.02, 10.39], [1.6, 1.3, 11.71], [3.24, 3.47, 12.75], [5.05, 1.03, 13.88], [5.06, 4.92, 14.55], [3.54, 2.76, 15.34], [1.73, 0.5, 16.04], [1.77, 4.51, 16.91], [5.07, 2.3, 17.61], [3.41, 0.08, 18.32], [3.41, 4.06, 19.14], [1.73, 1.87, 19.89], [1.79, 5.86, 20.68], [5.05, 3.59, 21.44], [3.31, 1.43, 22.17], [3.5, 5.41, 22.86], [1.69, 3.16, 23.67], [8.08, 3.4, 2.07], [9.87, 5.71, 2.78], [9.79, 1.67, 3.52], [6.52, 3.89, 4.36], [8.18, 6.1, 5.07], [8.17, 2.12, 5.85], [9.84, 4.32, 6.62], [9.78, 0.34, 7.37], [6.52, 2.56, 8.18], [8.25, 4.76, 8.91], [8.06, 0.78, 9.57], [9.85, 3.06, 10.43], [6.56, 1.28, 11.74], [8.25, 3.24, 12.8], [10.0, 1.01, 13.9], [9.97, 4.92, 14.4], [8.49, 2.78, 15.32], [6.68, 0.47, 16.03], [6.76, 4.52, 16.8], [10.03, 2.32, 17.62], [8.36, 0.09, 18.36], [8.37, 4.07, 19.1], [6.69, 1.87, 19.86], [6.75, 5.85, 20.65], [10.02, 3.6, 21.45], [8.28, 1.44, 22.17], [8.46, 5.4, 22.85], [6.65, 3.16, 23.66], [13.04, 3.4, 2.06], [14.83, 5.72, 2.77], [14.75, 1.67, 3.51], [11.48, 3.89, 4.35], [13.14, 6.1, 5.06], [13.13, 2.12, 5.83], [14.8, 4.31, 6.58], [14.76, 0.35, 7.36], [11.49, 2.61, 8.18], [13.21, 4.75, 8.92], [13.06, 0.79, 9.62], [14.77, 2.95, 10.38], [11.48, 1.17, 11.75], [11.68, 5.25, 11.84], [13.22, 3.2, 12.76], [14.95, 1.1, 13.92], [15.0, 4.94, 14.47], [13.43, 2.82, 15.33], [11.67, 0.53, 16.11], [11.72, 4.53, 16.78], [14.99, 2.32, 17.65], [13.34, 0.11, 18.36], [13.33, 4.07, 19.14], [11.65, 1.89, 19.88], [11.71, 5.85, 20.66], [14.97, 3.59, 21.47], [13.23, 1.43, 22.18], [13.42, 5.42, 22.86], [11.61, 3.16, 23.67], [1.89, 5.42, 12.41]], "top_of_the_easiest_route_A": [[4.07, 5.17, 0.62], [4.09, 1.24, 1.09], [2.44, 1.02, 24.66], [2.53, 4.99, 24.97], [0.86, 2.94, 26.01], [9.03, 5.17, 0.62], [9.05, 1.24, 1.09], [7.4, 1.02, 24.66], [7.49, 4.99, 24.97], [5.82, 2.94, 26.01], [13.99, 5.17, 0.62], [14.01, 1.24, 1.09], [12.36, 1.02, 24.66], [12.45, 4.99, 24.97], [10.78, 2.94, 26.01], [1.58, 5.12, 0.62], [1.61, 1.28, 1.19], [5.0, 4.94, 24.97], [4.84, 0.95, 25.12], [3.29, 2.98, 26.04], [6.54, 5.12, 0.62], [6.57, 1.28, 1.19], [9.96, 4.94, 24.97], [9.8, 0.95, 25.12], [8.25, 2.98, 26.04], [11.5, 5.12, 0.62], [11.53, 1.28, 1.19], [14.92, 4.94, 24.97], [14.76, 0.95, 25.12], [13.21, 2.98, 26.04], [5.65, 3.44, 2.13], [2.42, 5.68, 2.79], [2.37, 1.66, 3.54], [4.04, 3.89, 4.3], [5.71, 6.09, 5.08], [0.73, 2.09, 5.82], [2.42, 4.32, 6.61], [2.39, 0.33, 7.32], [4.06, 2.54, 8.11], [5.74, 4.78, 8.92], [0.71, 0.72, 9.62], [2.41, 2.97, 10.32], [4.17, 5.16, 11.29], [4.05, 1.2, 11.74], [8.2, 3.26, 12.97], [2.59, 1.25, 13.94], [2.35, 5.14, 14.07], [0.95, 2.84, 15.42], [4.18, 0.56, 16.04], [4.23, 4.51, 16.85], [2.58, 2.34, 17.55], [0.91, 0.11, 18.36], [5.88, 4.09, 19.14], [4.2, 1.87, 19.91], [4.24, 5.84, 20.61], [2.56, 3.64, 21.4], [0.87, 1.41, 22.22], [5.91, 5.47, 22.89], [4.17, 3.07, 23.74], [10.61, 3.44, 2.13], [7.38, 5.68, 2.79], [7.33, 1.66, 3.55], [9.0, 3.88, 4.31], [10.68, 6.09, 5.09], [5.7, 2.1, 5.85], [7.37, 4.31, 6.61], [7.35, 0.34, 7.35], [9.02, 2.54, 8.13], [10.71, 4.75, 8.95], [5.68, 0.7, 9.67], [7.39, 3.1, 10.4], [9.14, 5.2, 11.28], [9.07, 1.09, 11.76], [10.84, 3.25, 12.74], [7.5, 0.89, 13.92], [7.27, 5.1, 14.48], [6.04, 2.68, 15.43], [9.13, 0.56, 16.07], [9.2, 4.58, 16.81], [7.54, 2.32, 17.62], [5.87, 0.1, 18.39], [10.84, 4.11, 19.13], [9.16, 1.88, 19.9], [9.21, 5.86, 20.6], [7.53, 3.64, 21.41], [5.82, 1.4, 22.24], [10.87, 5.47, 22.89], [9.13, 3.06, 23.74], [15.57, 3.44, 2.13], [12.34, 5.68, 2.8], [12.29, 1.66, 3.54], [13.96, 3.89, 4.3], [15.63, 6.09, 5.07], [10.66, 2.1, 5.84], [12.34, 4.32, 6.61], [12.3, 0.34, 7.34], [13.98, 2.55, 8.12], [15.66, 4.76, 8.9], [10.64, 0.75, 9.58], [12.35, 3.08, 10.48], [14.01, 5.18, 11.32], [14.01, 1.14, 11.76], [15.66, 3.34, 12.72], [12.49, 1.06, 13.9], [12.4, 4.96, 14.37], [10.88, 2.83, 15.42], [14.08, 0.56, 16.09], [14.15, 4.53, 16.88], [12.48, 2.31, 17.6], [10.83, 0.12, 18.35], [15.81, 4.11, 19.12], [14.12, 1.86, 19.9], [14.17, 5.85, 20.62], [12.48, 3.64, 21.42], [10.78, 1.41, 22.22], [15.84, 5.48, 22.88], [14.09, 3.06, 23.74], [3.12, 3.4, 2.06], [4.92, 5.71, 2.77], [4.84, 1.66, 3.52], [1.57, 3.88, 4.34], [3.24, 6.09, 5.06], [3.22, 2.11, 5.83], [4.89, 4.31, 6.59], [4.87, 0.32, 7.4], [1.56, 2.54, 8.09], [3.3, 4.75, 8.91], [3.15, 0.74, 9.56], [4.93, 3.0, 10.4], [1.59, 1.23, 11.77], [1.69, 5.12, 11.21], [3.17, 3.28, 12.53], [4.27, 3.83, 14.58], [5.05, 1.13, 13.88], [1.67, 0.54, 16.04], [1.77, 4.58, 16.79], [5.06, 2.3, 17.67], [3.38, 0.15, 18.3], [3.39, 4.07, 19.11], [1.71, 1.9, 19.87], [1.78, 5.86, 20.65], [5.05, 3.6, 21.46], [3.3, 1.44, 22.17], [3.49, 5.42, 22.85], [1.69, 3.16, 23.66], [8.08, 3.4, 2.06], [9.88, 5.71, 2.77], [9.8, 1.66, 3.52], [6.54, 3.88, 4.34], [8.2, 6.08, 5.05], [8.18, 2.11, 5.84], [9.87, 4.29, 6.6], [9.81, 0.34, 7.35], [6.52, 2.57, 8.16], [8.27, 4.75, 8.88], [8.12, 0.74, 9.64], [9.86, 2.98, 10.44], [6.57, 1.37, 11.81], [6.79, 5.11, 12.06], [8.44, 2.88, 15.33], [9.96, 1.26, 13.91], [9.91, 4.97, 14.35], [6.62, 0.44, 16.08], [6.73, 4.54, 16.82], [9.98, 2.36, 17.62], [8.35, 0.12, 18.34], [8.37, 4.1, 19.12], [6.68, 1.87, 19.91], [6.74, 5.86, 20.66], [10.0, 3.62, 21.44], [8.26, 1.44, 22.17], [8.45, 5.42, 22.85], [6.65, 3.16, 23.67], [13.04, 3.4, 2.06], [14.84, 5.71, 2.77], [14.76, 1.66, 3.51], [11.49, 3.88, 4.35], [13.16, 6.09, 5.07], [13.14, 2.11, 5.84], [14.83, 4.3, 6.58], [14.78, 0.33, 7.38], [11.51, 2.58, 8.16], [13.21, 4.74, 8.88], [13.07, 0.8, 9.59], [14.82, 3.01, 10.41], [11.5, 1.16, 11.77], [11.68, 5.27, 11.92], [13.29, 3.25, 12.8], [14.97, 1.22, 13.91], [14.86, 4.88, 14.58], [13.36, 2.8, 15.37], [11.59, 0.48, 16.0], [11.69, 4.54, 16.84], [14.97, 2.34, 17.64], [13.31, 0.1, 18.34], [13.32, 4.07, 19.15], [11.63, 1.89, 19.88], [11.7, 5.86, 20.67], [14.96, 3.6, 21.45], [13.22, 1.43, 22.18], [13.41, 5.41, 22.86], [11.61, 3.16, 23.67], [5.51, 3.29, 12.72]]}, "notes_on_the_results": {"doubts": ["For Si in place of Ni, with one Ni vacancy, at the boundary: its route along [-111] passes a form with an atom on another element's site, and such routes weren't sought systematically.", "For Si in place of Ni, with one Ni vacancy, at the boundary: its route along [1-45] passes a form with an atom on another element's site, and such routes weren't sought systematically.", "For Si in place of Ni, with one Ni vacancy, in the perfect crystal: its lowest form has an atom on another element's site, and might come apart. Such forms weren't sought systematically, so other cells may have one that was missed. In r²SCAN, at the relaxations' settings, it lies 0.13 eV under the lowest relaxed form with none, from which its barriers would be that much lower.", "For Si in place of Ni, with one Ni vacancy, in the perfect crystal: its route in any direction passes a form with an atom on another element's site, and such routes weren't sought systematically."]}, "run_times": ["search for forms and paths on the learned potential PET-MAD, 4 runs (127 to 203 atoms): 34 to 7,791 s each on 16 vCPUs (AMD EPYC 9755, Intel Xeon, Intel Xeon Platinum 8259CL).", "r²SCAN relaxations of forms, paths and saddles in the DFT code, 39 runs (127 to 203 atoms): 9 to 186 s each on one H100.", "force constants on the learned potential PET-MAD, from which DFT's optimiser starts, 33 runs (127 to 203 atoms): 29 to 677 s each on 8 vCPUs (AMD EPYC, AMD EPYC 9755, Intel Xeon).", "search for forms and paths on the learned potential PET-MAD, 25 runs (127 to 203 atoms): 2 to 1,380 s each on 8 vCPUs (AMD EPYC, AMD EPYC 9755, Intel Xeon).", "r²SCAN single point, with a search for lower electronic states, in the DFT code, 14 runs (127 to 203 atoms): 32 to 53 s each on one H100.", "r²SCAN single point, with a search for lower electronic states, in the DFT code, 4 runs (127 to 203 atoms): 204 to 1,416 s each on 16 vCPUs (AMD EPYC, AMD EPYC 9755, Intel Xeon).", "PBEsol stresses of the perfect crystal, for its lattice, in the DFT code (2 atoms): 5 s on 16 vCPUs (AMD EPYC).", "PBEsol single point, with a search for lower electronic states, in the DFT code, 7 runs (127 to 203 atoms): 21 to 31 s each on one H100.", "RPBE stresses of the perfect crystal, for its lattice, in the DFT code (2 atoms): 7 s on 16 vCPUs (AMD EPYC).", "RPBE single point, with a search for lower electronic states, in the DFT code, 8 runs (127 to 203 atoms): 18 to 37 s each on one H100.", "r²SCAN single point, with a search for lower electronic states, in the DFT code, 2 runs (128 to 204 atoms): 32 to 51 s each on one H200.", "PBEsol single point, with a search for lower electronic states, in the DFT code, 2 runs (128 to 204 atoms): 22 to 24 s each on one H200.", "RPBE single point, with a search for lower electronic states, in the DFT code (204 atoms): 22 s on one H200.", "r²SCAN relaxations of forms, paths and saddles in the DFT code, 5 runs (127 atoms): 175 to 1,361 s each on 8 vCPUs (AMD EPYC, Intel Xeon).", "PBEsol single point, with a search for lower electronic states, in the DFT code (127 atoms): 64 s on 16 vCPUs (AMD EPYC).", "RPBE single point, with a search for lower electronic states, in the DFT code (127 atoms): 53 s on 16 vCPUs (AMD EPYC)."]}